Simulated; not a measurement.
{"series": "Adsorption of HNEt2 on bare oxides", "what_changes": "the oxide", "about": "These values are gathered from the members' own records, and the series may have further members that aren't given here. A pair of members is compared in the methods that have both. The methods disagree on it if two put it in opposite orders, each by more than any stated margin, and it's otherwise too close to tell if one is within that margin. Signs are counted likewise. A percentage is null where the mean size is within the margin. Agreement between methods doesn't show that they're right.", "quantities": [{"quantity": "adsorption energy, in eV", "methods_and_checks": ["Plane-wave PAW DFT, with one adsorbate in a periodic slab's cell. A learned potential proposed the poses, r²SCAN+rVV10 relaxed the best, and the other functionals took its lowest structure, which they relaxed again on metals and left as it was elsewhere, so another form may be lower in them. Each value is for the lowest structure found in which the adsorbate stays whole, counted from the clean slab and the free adsorbate, and is negative for binding. A member that reacted in every start, or in effect in its lowest structure, is missing. Reactions weren't searched for and no barrier was calculated, so a member with no remark on a lower product may be only metastable too. Members can also differ in their cell, as each one's coverage shows, and unlike surfaces in their slab's thickness and in how fully they're ended."], "members": [{"member": "bare α-Al₂O₃(0001)", "note": "0.7 per nm²; N bonded to the surface's Al at 1.97 Å", "r²SCAN+rVV10": -2.29, "rev-vdW-DF2": -2.1, "RPBE-D3": -2.14, "HSE06-D3": -2.4, "ωB97M-V": -2.34}, {"member": "bare anatase TiO₂(101)", "note": "0.9 per nm²; N bonded to the surface's Ti at 2.28 Å", "r²SCAN+rVV10": -1.51, "rev-vdW-DF2": -1.31, "RPBE-D3": -1.42, "HSE06-D3": -1.57, "ωB97M-V": -1.58}, {"member": "bare monoclinic ZrO₂(-111)", "note": "0.8 per nm²; N bonded to the surface's Zr at 2.40 Å", "r²SCAN+rVV10": -1.55, "rev-vdW-DF2": -1.38, "RPBE-D3": -1.38, "HSE06-D3": -1.61, "ωB97M-V": -1.65}, {"member": "bare monoclinic HfO₂(-111)", "note": "0.8 per nm²; N bonded to the surface's Hf at 2.36 Å", "r²SCAN+rVV10": -1.67, "rev-vdW-DF2": -1.46, "RPBE-D3": -1.45, "HSE06-D3": -1.69, "ωB97M-V": -1.75}], "agreement": {"margin": 0.05, "all methods": {"on_each_member's_sign": {"agree": 4, "disagree": 0}, "on_each_pair's_order": {"agree": 4, "disagree": 0, "too_close_to_tell": 2}}, "rev-vdW-DF2 against r²SCAN+rVV10": {"on_each_member's_sign": {"agree": 4, "disagree": 0}, "on_each_pair's_order": {"agree": 5, "disagree": 0, "too_close_to_tell": 1}, "mean_difference": 0.193, "mean_absolute_difference_as_percent_of_the_mean_size": 11.0, "mean_absolute_difference_in_changes_between_members_as_percent_of_their_mean_size": 5.3}, "RPBE-D3 against r²SCAN+rVV10": {"on_each_member's_sign": {"agree": 4, "disagree": 0}, "on_each_pair's_order": {"agree": 4, "disagree": 0, "too_close_to_tell": 2}, "mean_difference": 0.158, "mean_absolute_difference_as_percent_of_the_mean_size": 9.0, "mean_absolute_difference_in_changes_between_members_as_percent_of_their_mean_size": 16.7}, "HSE06-D3 against r²SCAN+rVV10": {"on_each_member's_sign": {"agree": 4, "disagree": 0}, "on_each_pair's_order": {"agree": 5, "disagree": 0, "too_close_to_tell": 1}, "mean_difference": -0.0625, "mean_absolute_difference_as_percent_of_the_mean_size": 3.6, "mean_absolute_difference_in_changes_between_members_as_percent_of_their_mean_size": 11.0}, "ωB97M-V against r²SCAN+rVV10": {"on_each_member's_sign": {"agree": 4, "disagree": 0}, "on_each_pair's_order": {"agree": 5, "disagree": 0, "too_close_to_tell": 1}, "mean_difference": -0.075, "mean_absolute_difference_as_percent_of_the_mean_size": 4.3, "mean_absolute_difference_in_changes_between_members_as_percent_of_their_mean_size": 6.5}}}]}